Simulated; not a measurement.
{"reaction": "Ni(CO)3 + GeH4 → NiH(GeH3)(CO)3", "what": "Oxidative addition in the gas: the metal inserts into the Ge–H bond of GeH4.", "about": "One reaction of two uncharged molecules in the gas. The first is a precursor for atomic layer or chemical vapour deposition, a fragment of one or the product of its earlier exchanges, and the other a co-reactant, etchant, by-product or radical that it may meet. Such reactions run where doses overlap, and are only analogues of those on a surface. The reaction was listed by rule, so the same pair may react faster in another way, and its molecules may never have been made. Each is taken as a monomer, though some, such as BH3 and many of Al's, dimerise. Formulas show which atoms are joined, and no multiple bonds.", "method": {"program": "PySCF 2.15.1, in Gaussian basis sets with density fitting. Elements beyond Kr have scalar-relativistic core potentials, and lighter ones no relativity.", "search": "The learned potential OrbMol-v2 searched each molecule's shapes, conformers and spins. It sought the path from random guesses with the bonds half made, and by drawing the free molecules together, and followed each saddle down on both sides. Isomers of one complex are taken to interconvert freely.", "structures": "The lowest few forms of each molecule and the lowest path's saddles were relaxed in ωB97X-D3(BJ), in def2-TZVP with def2-SVP on C and H. So were that path's intermediates, and the reactants' complex and the deepest one where the potential binds them by over 34 kJ/mol, in one whole spin. That functional also gave the harmonic vibrations (by finite differences), the dipoles, the Mayer bond orders and the Hirshfeld charges, whose free atoms are spherical, spin-restricted Hartree–Fock ones.", "energies": "Single points on those structures in def2-TZVPD, with no counterpoise correction. ωB97M-V is the main method, and each molecule has the spin that is lowest in it. Open shells are unrestricted, and so is a singlet saddle, pair's complex or molecule with a partly filled d shell, where ωB97X-D3(BJ) finds that lower. Those states were tested for stability only in that functional, from which the others start. The d⁰ molecules of Cr, Ru and Os were tested too, unless a doubt says otherwise, but are taken as open shells only where all four functionals prefer that by 8 kJ/mol or more, since exact exchange favours it. Other singlet molecules are restricted and untested. r²SCAN has no exact exchange, and usually puts barriers too low. Spin–orbit coupling is left out, but for the levels of free O, OH and halogen atoms, which are from separate first-order PBE0 runs in our DFT code.", "CCSD(T)": "On restricted Hartree–Fock orbitals with a frozen core, in def2-TZVPP, plus MP2's change on going to def2-QZVPP. It isn't extrapolated to a complete basis. Transition metals' outer s and p shells, and the d shells of Ga to Br and In to I, are correlated in these valence bases with no counterpoise correction, which overbinds their saddles and complexes (by up to 26 kJ/mol, or 39%, in a few tests in MP2).", "thermal_terms": "Ideal gases at 1 bar, of rigid rotors with unscaled harmonic vibrations, each in one conformer. The entropy of modes under about 100 cm⁻¹ is damped by Grimme's formula. All the methods share these terms.", "rates": "Transition-state theory from the free reactants over each saddle, with Eckart's tunnelling. That is in series with their meeting, as hard spheres 5 Å across, and with the products' parting, by detailed balance with such a meeting (or for a single product, with its falling apart at kT/h). They're forward rates, in the limit of high pressure, with any complex in a steady state. An error of 10 kJ/mol changes one eightfold at 300 °C. The shared entropies' error can be tenfold too, and isn't in the spread."}, "known_errors": ["Against measurements on small molecules, ωB97M-V missed three of our five marks. Its reaction enthalpies are off by 7 kJ/mol on average (8%) in 27 cases with no transition metal, which passed, and by 20 (24%) in 14 with one, which missed. Its 16 rates of abstraction are off threefold on average, which passed. Its 12 other rates are off twentyfold, and their changes between like cases by 106%, which missed. The worst are its only two of transition metals: Ti(NMe2)4 with NH3 is ten million times too slow, for no known reason, and Fe(CO)4 with H2, which changes spin, 20,000 times too fast. Its 20 activation energies are off by 7 kJ/mol (42%), which missed. In that order CCSD(T), which lacks that Ti case, is off by 6%, 16%, elevenfold, eightfold and 21%. Four more cases have no calculated rate. Nearly all the rates are of silanes and germanes, and none is of Mo, W, Ru, Rh or Ir, nor of an exchange between centres, a silylation, an addition to an oxo or a transfer of O.", "In 47 random cases with a rate, most of them small, a separate search from other random starts gave one over ten times higher in 1 (2%), by 300,000 times, and over ten times lower in 2.", "DFT refines only the potential's lowest saddle for a stage, unless that fails. "], "molecules": {"Ni(CO)3": {"spin": "singlet", "charges_e": ["Ni -0.04"], "dipole_D": 0.0, "symmetry_number": 6}, "GeH4": {"spin": "singlet", "reacting_bonds": ["Ge–H 1.53 Å, order 0.96"], "charges_e": ["Ge +0.24"], "dipole_D": 0.0, "symmetry_number": 12}, "NiH(GeH3)(CO)3": {"search": "This form is from a further search, which tried other starts in this spin. It's 182 kJ/mol under the first search's in ωB97M-V, from which the path was sought.", "spin": "singlet", "other_spins_over_it_kJ_mol": {"triplet": {"ωB97M-V": 181.5, "PW6B95-D3(BJ)": 170.1, "PBE0-D3(BJ)": 181.5, "r²SCAN-D4": 208.2}}, "reacting_bonds": ["Ni–Ge 2.36 Å, order 0.69", "Ni–H 1.48 Å, order 0.69"], "charges_e": ["Ni -0.07"], "dipole_D": 0.38, "symmetry_number": 3}}, "the_parted_bond_in_the_product": "Ge–H 3.84 Å, order 0.11", "reaction_enthalpy_at_298_K_kJ_mol": {"ωB97M-V": 15.3, "PW6B95-D3(BJ)": 20.9, "PBE0-D3(BJ)": 6.2, "r²SCAN-D4": -10.5, "CCSD(T)": -1.9, "range": "31.4 kJ/mol, 286% of their mean size", "signs": "differ"}, "of_which_zero_point_kJ_mol": 6.1, "reaction_entropy_at_298_K_J_mol_K": -145.0, "ωB97M-V_reaction_free_energy_at_1_bar_kJ_mol": {"100 °C": 70.0, "200 °C": 85.1, "300 °C": 100.1, "400 °C": 114.9}, "paths": [{"whole_spin": "singlet", "tries": 240, "path": "The lowest found. A lower one may exist.", "another_search": "Those tries were in two searches, of which the other found no path.", "stages": [{"no_barrier": "On the potential the free reactants can fall together into an intermediate with both the old and the new bonds with no barrier. ωB97X-D3(BJ) single points at 23 places on that approach, from +3 to -47 kJ/mol over those molecules in their lowest spins, show none over 4 kJ/mol, though one between two of them wouldn't show, and that functional and basis tend to bind more than ωB97M-V does."}, {"saddle_between": "an intermediate with both the old and the new bonds and the product, by descents in DFT", "imaginary_mode_cm-1": "154i", "enthalpy_over_the_free_reactants_at_298_K_kJ_mol": {"ωB97M-V": 105.1, "PW6B95-D3(BJ)": 101.5, "PBE0-D3(BJ)": 86.2, "r²SCAN-D4": 69.1, "CCSD(T)": 81.5, "range": "36.0 kJ/mol, 41% of their mean size", "signs": "agree"}, "of_which_zero_point_kJ_mol": 5.2, "entropy_at_298_K_J_mol_K": -153.2, "parting": ["Ge–H 2.98 Å, order 0.04"], "forming": ["Ni–Ge 2.36 Å, order 0.66", "Ni–H 1.56 Å, order 0.66"], "other_bonds_between_the_two": ["C–Ge 2.69 Å, order 0.17", "C–Ge 2.69 Å, order 0.17"], "charge_on_the_first_reactants_atoms_e": 0.05, "structure_Å": "Ni 0.00 0.00 0.00; C -1.69 0.00 0.53; O -2.74 0.07 0.98; C 1.45 -0.53 -0.87; O 2.46 -0.79 -1.32; C 0.18 1.81 -0.27; O 0.33 2.93 -0.36; Ge -0.54 -2.26 -0.37; H 0.74 -3.10 -0.28; H -1.52 -2.73 0.72; H -1.19 -2.47 -1.76; H 0.60 -0.19 1.43"}], "lowest_complexes_found": [{"what": "an intermediate with both the old and the new bonds", "enthalpy_over_the_free_reactants_at_298_K_kJ_mol": {"ωB97M-V": -29.9, "PW6B95-D3(BJ)": -23.5, "PBE0-D3(BJ)": -33.7, "r²SCAN-D4": -45.0, "range": "21.5 kJ/mol, 65% of their mean size", "signs": "agree"}, "entropy_at_298_K_J_mol_K": -118.3, "parting": ["Ge–H 1.62 Å, order 0.64"], "forming": ["Ni–Ge 2.60 Å, order 0.37", "Ni–H 1.63 Å, order 0.32"], "charge_on_the_first_reactants_atoms_e": -0.06}]}], "rates": {"°C": [100, 200, 300, 400], "log10_rate_constant_cm3_per_molecule_and_s": {"ωB97M-V": [-29.1, -25.8, -23.5, -21.9], "PW6B95-D3(BJ)": [-28.6, -25.4, -23.2, -21.7], "PBE0-D3(BJ)": [-26.5, -23.7, -21.8, -20.5], "r²SCAN-D4": [-24.1, -21.8, -20.3, -19.2], "CCSD(T)": [-25.8, -23.2, -21.4, -20.1], "range": [5.0, 4.0, 3.2, 2.7]}, "ωB97M-V_log10_chance_per_collision": [-19.6, -16.3, -14.1, -12.6], "ωB97M-V_limited_at_300_°C_by": "a saddle", "ωB97M-V_tunnelling_factor_at_the_highest_saddle": [1.0, 1.0, 1.0, 1.0]}, "doubts": ["A single product has to lose its energy in collisions, so at a reactor's low pressure the rate can be far lower, or the product may fall apart in another way.", "Some of these results are doubtful; see the notes after them."], "notes_on_the_results": {"doubts": ["In ωB97X-D3(BJ) NiH(GeH3)(CO)3 has a singlet form at least 50 kJ/mol lower, in which a new Ge–H bond has formed, so it may not last.", "CCSD(T) is unsure for the singlet saddle, whose T1 diagnostic is 0.047.", "Only one of the two searches found the lowest saddle, and it found no other near it. So this pair's saddles are easily missed, and a far lower one may exist.", "The product's new ligands are 180° apart, so any barrier includes their moving apart. No lower minimum was found with them side by side."]}, "run_times": ["search over shapes, conformers and spins, with the learned potential OrbMol-v2, 3 runs (5 to 12 atoms): 10 to 38 s each on 4 vCPUs (AMD EPYC, Intel Xeon).", "ωB97X-D3(BJ) relaxations and vibrations, and single points in four functionals, in PySCF, 3 runs (7 to 12 atoms): 214 to 2,769 s each on 8 vCPUs (AMD EPYC, Intel Xeon).", "ωB97X-D3(BJ) relaxations and vibrations, and single points in four functionals, in PySCF (5 atoms): 24 s on 4 vCPUs (AMD EPYC).", "search for a reaction's path, with the learned potential OrbMol-v2, 4 runs (12 atoms): 140 to 460 s each on 16 vCPUs (AMD EPYC, Intel Xeon).", "ωB97X-D3(BJ) single points along a path, in PySCF (12 atoms): 594 s on 8 vCPUs (AMD EPYC).", "ωB97X-D3(BJ) saddle search and vibrations, and single points in four functionals, in PySCF, 2 runs (12 atoms): 2,219 to 3,831 s each on 8 vCPUs (AMD EPYC).", "ωB97X-D3(BJ) relaxation of a complex, its vibrations, and single points in four functionals, in PySCF (12 atoms): 697 s on 8 vCPUs (AMD EPYC).", "CCSD(T) in a triple-zeta basis, and MP2 in that and a quadruple-zeta one, in PySCF, 3 runs (12 atoms): 3,125 to 14,536 s each on 32 vCPUs (AMD EPYC, Intel Xeon).", "CCSD(T) in a triple-zeta basis, and MP2 in that and a quadruple-zeta one, in PySCF (7 atoms): 718 s on 16 vCPUs (AMD EPYC).", "CCSD(T) in a triple-zeta basis, and MP2 in that and a quadruple-zeta one, in PySCF (5 atoms): 44 s on 4 vCPUs (AMD EPYC)."]}